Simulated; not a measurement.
{"property": "local vibrational modes of a defect", "host": "rock-salt MgO", "formula": "MgO", "defect": "B on a site of Mg paired with a vacancy of O", "symbol": "B_Mg–v_O", "charge": "0", "space_group_of_the_host": "Fm-3m", "series": ["Local modes of B on a site of Mg paired with another defect, in rock-salt MgO", "Local modes of B_Mg–v_O in rock-salt MgO, by charge", "Local modes of B_Mg–v_O(0) across hosts"], "method": "Every value is calculated by DFT, and not measured, in the plane-wave PAW program VASP 6.6.1, and is in the meta-GGA r²SCAN unless it's under another method's name. The cell has 78 sites, on the lattice of r²SCAN in our DFT code, with one mean-value k-point, a cutoff of 500 eV and the PAW files B_GW, Mg and O_GW_new. Each run began with a rough one in PBEsol. The form and spin that it starts from were the lowest at this charge in HSE06, in a search of many sites, shapes and spins in our DFT code, on an earlier build, in which this charge is stable for some Fermi levels. That leaves out states whose carrier spreads into the host's bands. Such a search misses a lower form in about 4% of cases. r²SCAN relaxed that start, and moved the light atom (B#1) by ±0.02 Å along three axes. The other force constants began as the perfect supercell's in r²SCAN, with guessed springs for new bonds. Those that a local mode needs were then calculated, by further moves along it, until at least 95% of it lay along calculated moves. That analysis is by our own code. To compare methods, the screened hybrid HSE06 and the GGAs PBEsol and RPBE were each set to relax the defect in that cell, and to move it there along the highest of those modes, up to three (only the highest of a degenerate set), allowing for a small change in their shape. All keep that one lattice. Each method's own would change its values. There is no dispersion term, spin–orbit coupling, temperature or zero-point expansion of the lattice.", "lab_check": "For modes of heavier atoms, r²SCAN passed a check against 45 measured lines in semiconductors, with none in an oxide. It found no mode for one. Its harmonic values of the rest were 2.0% off on average and 9% at worst, and its changes between defects in one host were 8% off, with the right sign in 269 of the 270 that were over 3%. HSE06 was about 2% off, and PBEsol and RPBE 3 to 4% too low. Over both H and heavier atoms, 45 isotope shifts were 4.6% off. Most of the measured lines were read in abstracts, reviews and tables, and no mode in a gap of the host's bands was among them.", "known_error": "In 95 defects in oxides, nitrides and other crystals with wide gaps, a cell of about twice this size changed local modes by 0.5% on average and 2.6% at most, but for one that relaxed otherwise. A 2×2×2 k-mesh changed those of about 120 defects by 0.2% on average and 3% at most. Harder PAW files at 950 eV changed 115 defects' modes by 0.5% on average and 7% at most. Moving every atom changed three defects' by at most 0.2%. A mode near a band's edge can count as local in one cell and not in another, and one can be missed if it's weakly localised, above all in a gap, or if it lies mostly on a displaced neighbour. Under 1,000 cm⁻¹ HSE06's values, which come from its forces, are now and then rough. ", "definitions": "A local mode here lies outside the perfect crystal's phonon bands (over 1% above their top, or in a gap and 2.5% clear of them), and has at least 30% of its kinetic energy on the light atoms and their neighbours. The defect's other atoms may have modes of their own, which are given apart, and only where they were calculated and lie over 2% above the bands. The point group is that of the atoms within about 3 Å of the defect, to 0.05 Å. Modes that it makes degenerate are given as one, at their mean, since the cell's shape and its k-points can split them, and can lower the point group too. Wavenumbers are harmonic unless they're called anharmonic, and are for each element's commonest isotope. Whether a mode shows in infrared absorption or Raman scattering isn't calculated. A light atom's force constants and own wavenumbers are with every other atom held, along its three principal axes, and aren't lines of a spectrum. Its quartiles are those of the wavenumbers among which its kinetic energy along that axis is shared once all atoms move. Inside the host's bands these are rough, since they rest mostly on the perfect crystal's force constants, and are no sharp lines. A small v is a vacancy.", "structure_in_r²SCAN": {"shape": "One B lies 0.75 Å from a 6-fold site of Mg, with 2 O at 1.52 Å and 3 Mg at 2.47 to 2.51 Å. A 6-fold site of O is empty, 1.79 Å from the B.", "point_group": "Cs", "atoms_Å": {"B#1": "0.000 0.000 0.000", "O#2": "-0.360 1.444 -0.317", "O#3": "-0.364 -0.313 1.446", "Mg#4": "1.746 1.702 -0.419", "Mg#5": "1.750 -0.412 1.703", "Mg#6": "-0.424 1.749 1.750"}, "largest_force_left_eV/Å": 0.008}, "electrons_in_r²SCAN": {"net_spin_μB": 1, "moments_in_the_atoms'_spheres_μB": {"B#1": 0.32}, "least_gap_within_one_spin_at_the_k_point_eV": 1.81, "energies_of_other_net_spins_above_it_unrelaxed_eV": {"3 μB": 2.98}}, "top_of_the_host's_phonon_bands_in_r²SCAN": "703 cm⁻¹, from the force constants of a perfect cell of 160 sites. Those lack the long-range field of the longest longitudinal optical waves, which may lie higher, or in a gap. Without that field a gap among the optical bands can also close, and a mode in it then isn't listed.", "local_modes": [{"r²SCAN_wavenumber_cm⁻¹": 771, "degeneracy": 1, "lies": "10% above the host's phonon bands", "shares_of_its_kinetic_energy": {"B#1": 0.52, "O#2": 0.16, "O#3": 0.12}, "moves_for_a_longest_of_1": {"B#1": "0.33 -0.72 -0.61", "O#2": "-0.21 0.39 0.11", "O#3": "-0.19 0.14 0.34", "Mg#4": "0.09 -0.06 -0.02", "Mg#5": "0.07 -0.02 -0.06", "Mg#6": "0.01 0.06 0.08"}, "changes_of_bonds_with_those_moves": {"B#1–O#2": 1.03, "B#1–O#3": 0.84, "B#1–Mg#4": 0.18, "B#1–Mg#6": 1.08}, "direction_of_B#1's_move": "17° from a ⟨111⟩ direction", "isotopes_in_r²SCAN": [{"change": "¹⁰B in place of ¹¹B at B#1", "wavenumber_cm⁻¹": 791, "shift_cm⁻¹": 20.1}], "by_method_cm⁻¹": {"r²SCAN": 771, "HSE06": 813, "PBEsol": 766, "RPBE": 757}, "methods'_range_as_%_of_their_mean": 7.2}, {"r²SCAN_wavenumber_cm⁻¹": 744, "degeneracy": 1, "lies": "6% above the host's phonon bands, but so near them that the longest longitudinal optical waves, which the cell lacks, may reach it", "motion": "B#1 moves to and fro between O#2 and O#3, lengthening one distance as it shortens the other: an asymmetric stretch.", "shares_of_its_kinetic_energy": {"B#1": 0.45, "O#3": 0.13, "O#2": 0.1, "Mg#6": 0.03}, "moves_for_a_longest_of_1": {"B#1": "0.03 0.65 -0.76", "O#2": "0.11 -0.34 0.16", "O#3": "-0.14 -0.13 0.39", "Mg#4": "-0.12 -0.01 0.00", "Mg#5": "0.13 0.00 0.00", "Mg#6": "0.00 0.13 -0.12"}, "changes_of_bonds_with_those_moves": {"B#1–O#2": -1.14, "B#1–O#3": 1.3, "B#1–Mg#4": -0.68, "B#1–Mg#5": 0.7}, "direction_of_B#1's_move": "5° from a ⟨110⟩ direction", "isotopes_in_r²SCAN": [{"change": "¹⁰B in place of ¹¹B at B#1", "wavenumber_cm⁻¹": 761, "shift_cm⁻¹": 17.2}], "by_method_cm⁻¹": {"r²SCAN": 744, "HSE06": 808, "PBEsol": 779, "RPBE": 749}, "methods'_range_as_%_of_their_mean": 8.4}], "light_atoms_in_r²SCAN": [{"atom": "B#1", "neighbours_Å": {"O#2": 1.522, "O#3": 1.523, "Mg#4": 2.474, "Mg#5": 2.476, "Mg#6": 2.51}, "principal_axes": [{"axis": "-0.12 0.75 0.66", "force_constant_eV/Å²": 16.1, "own_wavenumber_cm⁻¹": 630, "quartiles_cm⁻¹": [440, 680, 770]}, {"axis": "0.01 0.66 -0.75", "force_constant_eV/Å²": 14.3, "own_wavenumber_cm⁻¹": 595, "quartiles_cm⁻¹": [380, 620, 740]}, {"axis": "0.99 0.09 0.09", "force_constant_eV/Å²": 8.56, "own_wavenumber_cm⁻¹": 460, "quartiles_cm⁻¹": [310, 470, 550]}]}], "bonds_by_method_Å": {"mean from B#1 to O#2 and O#3": {"r²SCAN": 1.523, "HSE06": 1.497, "PBEsol": 1.507, "RPBE": 1.524}}, "host_crystal": {"primitive_cell_Å": ["2.1019 -2.1019 0.0000", "-2.1019 0.0000 -2.1019", "2.1019 2.1019 0.0000"], "supercell_matrices": {"78 sites": [[-1, 3, 1], [1, 3, 4], [4, 3, 2]]}}, "run_times": ["r²SCAN relaxation, force constants and local modes, in VASP, in the small cell (77 atoms): 2,869 s on 16 vCPUs (AMD EPYC).", "HSE06 relaxation and displacements, in VASP, in the small cell (77 atoms): 2,514 s on 32 vCPUs (AMD EPYC).", "PBEsol relaxation and displacements, in VASP, in the small cell (77 atoms): 500 s on 16 vCPUs (AMD EPYC).", "RPBE relaxation and displacements, in VASP, in the small cell (77 atoms): 651 s on 16 vCPUs (AMD EPYC).", "r²SCAN single point at another spin, in VASP, in the small cell (77 atoms): 111 s on 16 vCPUs (AMD EPYC)."]}